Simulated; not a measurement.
{"series": "Wet etching by two HF, with 3 further water molecules: MH₂ with two M′H₃ groups, one of which leaves", "what_changes": "the elements M and M′", "about": "These values are gathered from the members' own records, and the series may have further members that aren't given here. A pair of members is compared in the methods that have both. The methods disagree on it if two put it in opposite orders, each by more than any stated margin, and it's otherwise too close to tell if one is within that margin. Signs are counted likewise. A percentage is null where the mean size is within the margin. Agreement between methods doesn't show that they're right.", "quantities": [{"quantity": "the free-energy barrier at 25 °C, in kJ/mol, as the largest rise from the separate reactants, their complex or an intermediate", "methods_and_checks": ["Each cluster is a free molecule, whose name gives the bond that breaks after a dash, or as atoms 1 and 2 of its SMILES, and one step's rate isn't a film's etch rate. The functionals' values are def2-TZVPD single points by PySCF 2.15.1, in SMD water unless another continuum is named, on B3LYP-D4's structures, which a learned potential proposed, and with B3LYP-D4's vibrations. Any CCSD(T) is Psi4 1.11's DLPNO, with MP2's correction to the basis limit and ωB97M-V's solvation. The separate reactants are the cluster alone, and the etchant with its waters, each at 1 mol/L but for water, which is pure. Every method's barrier is along the path whose top is the lowest found by ωB97M-V, though it may start from a minimum beside that path, and every method's highest free energy is on that same path, which needn't be the lowest by the other methods. These calculations missed their check against measurements. ωB97M-V's barriers are 13 kJ/mol (17%) off on average for molecules in water, and order 49 of 53 clearly different pairs rightly, but its differences are about as far off as the measured ones are large. Against films' etch rates it's 27 kJ/mol (30%) off for Si, Ge and their compounds, and 44 (54%) too low for metals' oxides. It orders only 24 of 35 clear pairs of films rightly, and wrongly makes nitride faster than silica in dilute HF, and Ge slower than Si in H₂O₂.", "The etchant's parts start together, and the cost of bringing them together from a dilute bath is left out."], "members": [{"member": "SiH₂(SiH₃)–SiH₃", "note": "Direct. Its zero leaves out the coming together of HF and HF from a dilute bath, whose free energy is +4 kJ/mol by ωB97M-V at 1 mol/L, from three waters round each.", "ωB97M-V": 121.7, "PBE0-D3(BJ)": 126.0, "r²SCAN-D4": 119.5, "LC-ωPBE-D3(BJ)": 135.2, "CCSD(T)": 136.9, "ωB97M-V in C-PCM": 133.9}, {"member": "SiH₂(GeH₃)–GeH₃", "note": "Direct. Its zero leaves out the coming together of HF and HF from a dilute bath, whose free energy is +4 kJ/mol by ωB97M-V at 1 mol/L, from three waters round each.", "ωB97M-V": 106.5, "PBE0-D3(BJ)": 115.2, "r²SCAN-D4": 106.8, "LC-ωPBE-D3(BJ)": 123.8, "ωB97M-V in C-PCM": 121.9}, {"member": "GeH₂(SiH₃)–SiH₃", "note": "Direct. Its zero leaves out the coming together of HF and HF from a dilute bath, whose free energy is +4 kJ/mol by ωB97M-V at 1 mol/L, from three waters round each.", "ωB97M-V": 178.8, "PBE0-D3(BJ)": 181.7, "r²SCAN-D4": 171.8, "LC-ωPBE-D3(BJ)": 188.5, "ωB97M-V in C-PCM": 196.6}, {"member": "GeH₂(GeH₃)–GeH₃", "note": "Direct. Its zero leaves out the coming together of HF and HF from a dilute bath, whose free energy is +4 kJ/mol by ωB97M-V at 1 mol/L, from three waters round each.", "ωB97M-V": 163.2, "PBE0-D3(BJ)": 166.8, "r²SCAN-D4": 158.9, "LC-ωPBE-D3(BJ)": 175.0, "ωB97M-V in C-PCM": 179.9}], "agreement": {"margin": 4.0, "all methods": {"on_each_member's_sign": {"agree": 4, "disagree": 0}, "on_each_pair's_order": {"agree": 6, "disagree": 0}}, "PBE0-D3(BJ) against ωB97M-V": {"on_each_member's_sign": {"agree": 4, "disagree": 0}, "on_each_pair's_order": {"agree": 6, "disagree": 0}, "mean_difference": 4.88, "mean_absolute_difference_as_percent_of_the_mean_size": 3.4, "mean_absolute_difference_in_changes_between_members_as_percent_of_their_mean_size": 7.0}, "r²SCAN-D4 against ωB97M-V": {"on_each_member's_sign": {"agree": 4, "disagree": 0}, "on_each_pair's_order": {"agree": 6, "disagree": 0}, "mean_difference": -3.3, "mean_absolute_difference_as_percent_of_the_mean_size": 2.4, "mean_absolute_difference_in_changes_between_members_as_percent_of_their_mean_size": 9.3}, "LC-ωPBE-D3(BJ) against ωB97M-V": {"on_each_member's_sign": {"agree": 4, "disagree": 0}, "on_each_pair's_order": {"agree": 6, "disagree": 0}, "mean_difference": 13.1, "mean_absolute_difference_as_percent_of_the_mean_size": 9.2, "mean_absolute_difference_in_changes_between_members_as_percent_of_their_mean_size": 9.5}, "ωB97M-V in C-PCM against ωB97M-V": {"on_each_member's_sign": {"agree": 4, "disagree": 0}, "on_each_pair's_order": {"agree": 6, "disagree": 0}, "mean_difference": 15.5, "mean_absolute_difference_as_percent_of_the_mean_size": 10.9, "mean_absolute_difference_in_changes_between_members_as_percent_of_their_mean_size": 7.0}}}, {"quantity": "the path's highest free energy above the separate reactants at 25 °C, in kJ/mol", "methods_and_checks": ["Each cluster is a free molecule, whose name gives the bond that breaks after a dash, or as atoms 1 and 2 of its SMILES, and one step's rate isn't a film's etch rate. The functionals' values are def2-TZVPD single points by PySCF 2.15.1, in SMD water unless another continuum is named, on B3LYP-D4's structures, which a learned potential proposed, and with B3LYP-D4's vibrations. Any CCSD(T) is Psi4 1.11's DLPNO, with MP2's correction to the basis limit and ωB97M-V's solvation. The separate reactants are the cluster alone, and the etchant with its waters, each at 1 mol/L but for water, which is pure. Every method's barrier is along the path whose top is the lowest found by ωB97M-V, though it may start from a minimum beside that path, and every method's highest free energy is on that same path, which needn't be the lowest by the other methods. These calculations missed their check against measurements. ωB97M-V's barriers are 13 kJ/mol (17%) off on average for molecules in water, and order 49 of 53 clearly different pairs rightly, but its differences are about as far off as the measured ones are large. Against films' etch rates it's 27 kJ/mol (30%) off for Si, Ge and their compounds, and 44 (54%) too low for metals' oxides. It orders only 24 of 35 clear pairs of films rightly, and wrongly makes nitride faster than silica in dilute HF, and Ge slower than Si in H₂O₂.", "The etchant's parts start together, and the cost of bringing them together from a dilute bath is left out."], "members": [{"member": "SiH₂(SiH₃)–SiH₃", "ωB97M-V": 121.7, "PBE0-D3(BJ)": 126.0, "r²SCAN-D4": 119.5, "LC-ωPBE-D3(BJ)": 135.2, "CCSD(T)": 136.9, "ωB97M-V in C-PCM": 133.9}, {"member": "SiH₂(GeH₃)–GeH₃", "ωB97M-V": 106.5, "PBE0-D3(BJ)": 115.2, "r²SCAN-D4": 106.8, "LC-ωPBE-D3(BJ)": 123.8, "ωB97M-V in C-PCM": 121.9}, {"member": "GeH₂(SiH₃)–SiH₃", "ωB97M-V": 178.8, "PBE0-D3(BJ)": 181.7, "r²SCAN-D4": 171.8, "LC-ωPBE-D3(BJ)": 188.5, "ωB97M-V in C-PCM": 196.6}, {"member": "GeH₂(GeH₃)–GeH₃", "ωB97M-V": 163.2, "PBE0-D3(BJ)": 166.8, "r²SCAN-D4": 158.9, "LC-ωPBE-D3(BJ)": 175.0, "ωB97M-V in C-PCM": 179.9}], "agreement": {"margin": 4.0, "all methods": {"on_each_member's_sign": {"agree": 4, "disagree": 0}, "on_each_pair's_order": {"agree": 6, "disagree": 0}}, "PBE0-D3(BJ) against ωB97M-V": {"on_each_member's_sign": {"agree": 4, "disagree": 0}, "on_each_pair's_order": {"agree": 6, "disagree": 0}, "mean_difference": 4.88, "mean_absolute_difference_as_percent_of_the_mean_size": 3.4, "mean_absolute_difference_in_changes_between_members_as_percent_of_their_mean_size": 7.0}, "r²SCAN-D4 against ωB97M-V": {"on_each_member's_sign": {"agree": 4, "disagree": 0}, "on_each_pair's_order": {"agree": 6, "disagree": 0}, "mean_difference": -3.3, "mean_absolute_difference_as_percent_of_the_mean_size": 2.4, "mean_absolute_difference_in_changes_between_members_as_percent_of_their_mean_size": 9.3}, "LC-ωPBE-D3(BJ) against ωB97M-V": {"on_each_member's_sign": {"agree": 4, "disagree": 0}, "on_each_pair's_order": {"agree": 6, "disagree": 0}, "mean_difference": 13.1, "mean_absolute_difference_as_percent_of_the_mean_size": 9.2, "mean_absolute_difference_in_changes_between_members_as_percent_of_their_mean_size": 9.5}, "ωB97M-V in C-PCM against ωB97M-V": {"on_each_member's_sign": {"agree": 4, "disagree": 0}, "on_each_pair's_order": {"agree": 6, "disagree": 0}, "mean_difference": 15.5, "mean_absolute_difference_as_percent_of_the_mean_size": 10.9, "mean_absolute_difference_in_changes_between_members_as_percent_of_their_mean_size": 7.0}}}]}